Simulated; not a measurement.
{"series": "Pairs of Si on a site of N with a defect on a site of N in β-Si3N4, at the charge -2", "what_changes": "the partner", "about": "These values are gathered from the members' own records, and the series may have further members that aren't given here. A pair of members is compared in the methods that have both. The methods disagree on it if two put it in opposite orders, each by more than any stated margin, and it's otherwise too close to tell if one is within that margin. Signs are counted likewise. A percentage is null where the mean size is within the margin. Agreement between methods doesn't show that they're right.", "quantities": [{"quantity": "the relaxation volume with the Fermi level tied to the valence band's edge, in Å³", "methods_and_checks": ["Plane-wave PAW DFT, from supercells' stresses, with each method on its own lattice. Against measurements, and as a share of their mean size, HSE06 missed the volumes of 12 dopants in Si, Ge, GaAs and diamond by 20% on average, the pressure shifts of 16 levels in Si, Ge, GaAs and InP by 19%, and the traceless dipoles of 6 defects in Si and diamond by 26%, with every clear sign right. Most of those levels' shifts are largely the band's own. No other host was checked, and so no oxide or nitride."], "members": [{"member": "C on a site of N", "note": "In the search this pair lay above its separated parts at every Fermi level, so it isn't bound, and would last only while they can't move.", "HSE06": 15.7, "DD-r²SCAN": 15.8, "r²SCAN": 16.1}, {"member": "O on a site of N", "HSE06": 16.4, "DD-r²SCAN": 16.5, "r²SCAN": 16.9}, {"member": "Si on a site of N", "HSE06": 22.0, "DD-r²SCAN": 22.4, "r²SCAN": 22.8}, {"member": "a vacancy of N", "HSE06": 10.5, "DD-r²SCAN": 10.6, "r²SCAN": 10.9}], "agreement": {"margin": 0.7, "all methods": {"on_each_member's_sign": {"agree": 4, "disagree": 0}, "on_each_pair's_order": {"agree": 5, "disagree": 0, "too_close_to_tell": 1}}, "DD-r²SCAN against HSE06": {"on_each_member's_sign": {"agree": 4, "disagree": 0}, "on_each_pair's_order": {"agree": 5, "disagree": 0, "too_close_to_tell": 1}, "mean_difference": 0.175, "mean_absolute_difference_as_percent_of_the_mean_size": 1.1, "mean_absolute_difference_in_changes_between_members_as_percent_of_their_mean_size": 2.6}, "r²SCAN against HSE06": {"on_each_member's_sign": {"agree": 4, "disagree": 0}, "on_each_pair's_order": {"agree": 5, "disagree": 0, "too_close_to_tell": 1}, "mean_difference": 0.525, "mean_absolute_difference_as_percent_of_the_mean_size": 3.3, "mean_absolute_difference_in_changes_between_members_as_percent_of_their_mean_size": 3.7}}}]}